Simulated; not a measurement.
{"formula": "YTa3Se6", "space_group": "P6_322", "property": "orbital make-up of the electronic states", "method": {"name": "r²SCAN, with Löwdin's projections of the states", "program": "our DFT code", "known_error": "In our tests on 61 crystals, our DFT code and VASP agreed within 0.05 eV on a centre and 1 point on a share nine times in ten, but another choice of orbitals often changes a share by 10 to 60% of itself, and typically moves a centre by 0.1 eV, or by 0.3 for an early metal's d and 0.7 for a metal's p."}, "notes": ["Our DFT code projects the states on free atoms' orbitals, made orthogonal by Löwdin's method, and our own script averages over energy, so counts and shares are approximate.", "A shell's centre is the mean energy of the middle 80% of its filled states, over all its element's atoms, and its marks are the means around their 10% and 90% points. Its count includes its share of the bonds, so a formally empty shell has one too.", "Energies are from the valence-band top, and states are counted down to −17 eV. A shell may have gaps between its marks, so its centre is a mean and needn't be a level. Weight in a distant band can pull a mark far out, and the centre too.", "The shares of the highest filled and the lowest empty state are means over any states that are degenerate with them. Those within 0.3 eV can differ, since a flatter band nearby can outweigh that state.", "The rest of the states lies in shells that aren't named, such as most elements' outer s, or in no orbital, as between the atoms. Most metals' empty p shells aren't projected on, so their neighbours' counts and shares take in part of that weight.", "The d shell of Y is wide enough to take in part of the neighbours' states, so its weight in the filled states can be too high.", "These states are calculated without spin–orbit coupling, which would split Se 4p and Ta 5d.", "The remaining notes are on the crystal's structure and ground state.", "With spin–orbit coupling a gap in r²SCAN is usually too narrow, so it needn't be nearer the real one than the gap without."], "caution": "The crystal's structure or ground state is in some doubt; see the notes after the results.", "structure": {"cell": {"a": 6.035, "c": 14.357}, "sites": [["Y", "2c", "1/3", "2/3", 0.25], ["Ta", "2a", 0, 0, 0], ["Ta", "4f", "1/3", "2/3", 0.0014], ["Se", "12i", 0.0076, 0.334, 0.8843]], "relaxed_in": "r²SCAN", "starting_structure": "a guess, made by putting other elements into another crystal's structure, and relaxing or resizing it with learned potentials"}, "values": {"filled_shells": {"Y 4d": {"electrons_per_atom": 1.8, "centre_eV": null, "lower_mark_eV": null, "upper_mark_eV": -1.2}, "Ta 5d": {"electrons_per_atom": 4.1, "centre_eV": -3.19, "lower_mark_eV": null, "upper_mark_eV": -0.8}, "Se 4p": {"electrons_per_atom": 4.4, "centre_eV": -4.34, "lower_mark_eV": -6.3, "upper_mark_eV": -2.6}}, "shares_within_0.3_eV_of_the_valence_band_top_percent": {"Ta 5d": 77, "Se 4p": 15, "Y 4d": 3, "the rest": 5}, "shares_within_0.3_eV_of_the_conduction_band_bottom_percent": {"Y 4d": 45, "Ta 5d": 34, "Se 4p": 10, "the rest": 12}, "shares_of_the_highest_filled_state_percent": {"Ta 5d": 74, "Se 4p": 19, "the rest": 6}, "shares_of_the_lowest_empty_state_percent": {"Ta 5d": 41, "Y 4d": 29, "Se 4p": 16, "the rest": 14}}, "ground_state": {"method": "r²SCAN", "program": "our DFT code", "energy_above_hull_meV_per_atom": 0, "magnetic_order": "none"}, "notes_on_the_results": {"notes": ["Part of Y 4d lies far down, among the s bands, which pull its lower mark down to −13.0 eV, and can pull its centre too, which comes out at −4.91 eV, so neither is given as a value.", "Part of Ta 5d lies far down, among the s bands, which pull its lower mark down to −8.8 eV, so that isn't given as a value.", "The remaining notes are on the crystal's structure and ground state.", "The ground state's band edges weren't searched for again with spin–orbit coupling, so its gap with that may be too wide.", "At its size, the gap in r²SCAN is typically 20 to 40% too narrow, by our tests, and can be under half the real one."]}, "run_times": {"this_property": ["Our DFT code, r²SCAN single point with density of states (20 atoms, 108 k-points, 484-point k-mesh for the density of states): 68 s on 16 vCPUs (Intel Xeon)."]}}